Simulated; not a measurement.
{"title": "Diffusion of Ge through Ta₂N, as an interstitial", "series": ["Ge in conducting nitrides, between the sites", "Guests in Ta₂N, between the sites"], "method": "Plane-wave PAW DFT in our DFT code, in a neutral periodic cell of the ideal crystal, of fixed size, at 0 K, with no zero-point energy or spin–orbit coupling. The learned potential PET-OMat-S 1.0 proposed starting structures, and gives none of the values. r²SCAN relaxed them with quicker settings: a 2×2×2 k-mesh, a smearing of 0.2 eV, coarser grids, larger cores for a host's late metals, and plane waves that fade out around 390 eV. r²SCAN's energies are single points at those structures, on a 6×6×6 mesh (interpolated from a coarser one) with that cutoff at 510 eV and a search for lower electronic and magnetic states, and are extrapolated from a smearing of 0.1 eV to none. PBEsol, RPBE and optB86b-vdW gave single points on the coarse mesh, with spin only where r²SCAN has moments and with those structures stretched to each one's own lattice, and take r²SCAN's correction for the mesh. Tantalum has 13 valence electrons.", "search": "The potential found 35 forms and tried 106 paths between them. r²SCAN then made 27 relaxations, screened the saddles that could matter by single points, and made 11 climbing-image elastic bands, from bent starts. No saddle's vibrations were calculated. The search lets the guest push out a host atom that stays near, but adds no other defect to the ideal crystal. This is diffusion through the perfect lattice, while in a real film grain boundaries are often much faster.", "definitions": "The migration barrier is the highest saddle of the lowest path found on which the guest can travel without end, over the defect's lowest form. The highest saddle over the guest's own element is the solution energy plus the barrier. The guest comes from diamond-cubic Ge. A relaxation volume is by how much the defect would swell the crystal at a fixed shape (which the bulk modulus also assumes), and directions are on the conventional cell's three axes.", "known_errors": "Interstitials' barriers in compounds haven't been checked against measurements. In tests, a final mesh 1.6 times as dense moved 9 barriers by 0.01 eV on average (0.4% of their size, and 0.03 eV at most), and 21 vacancies' formation energies by 0.03 eV on average (1.4% of their size, and 0.13 eV at most). Cells of twice the size moved 14 barriers by 0.09 eV on average (3.0% of their size, and 0.39 eV at most), and 12 vacancies' formation energies by 0.07 eV on average (2.3% of their size, and 0.29 eV at most). VASP in our DFT code's place moved 7 barriers by 0.01 eV on average (0.3% of their size, and 0.02 eV at most), and 4 vacancies' formation energies by 0.01 eV on average (0.3% of their size, and 0.02 eV at most). The search can miss a lower path or form. Of 53 routes that a test searched again, twice as hard and with other potentials, 4 ended with a saddle or a resting form over 0.1 eV lower, and 2 with one that much higher, by up to 23% of the barrier. ", "doubts": ["Some of these results are doubtful; see the notes after them."], "host": {"name": "Ta₂N", "structure": "ε-Fe₂N type, a hexagonal metal with half its octahedral holes filled", "space_group": "P-31m (162)", "r²SCAN lattice constants, Å": [5.29, 5.29, 4.931], "r²SCAN bulk modulus, GPa": 298, "supercell": "108 sites, at least 11.67 Å from their images", "formation energy, eV per atom": {"r²SCAN": -1.03, "PBEsol": -1.06, "RPBE": -0.78, "optB86b-vdW": -1.03}, "r²SCAN mean Bader charges, e": {"Ta": 0.93, "N": -1.86}, "r²SCAN chemical potentials, in eV from the pure elements'": {"Ta-rich": {"Ta": 0.0, "N": -3.09}, "N-rich": {"Ta": -1.54, "N": 0.0}}}, "values": {"migration barrier, eV": {"r²SCAN": 1.84, "PBEsol": 1.75, "RPBE": 1.67, "optB86b-vdW": 1.66}, "solution energy, eV": {"r²SCAN": 5.3, "PBEsol": 5.2, "RPBE": 5.27, "optB86b-vdW": 5.14}, "highest saddle over the guest's own element, eV": {"r²SCAN": 7.15, "PBEsol": 6.95, "RPBE": 6.94, "optB86b-vdW": 6.8}, "directions": "That barrier is for travel within the (0 0 1) plane or any equivalent.", "migration barrier in all three dimensions, eV": {"PBEsol": 2.46, "RPBE": 2.17, "optB86b-vdW": 2.38}, "with the guest never resting on a host atom's site": {"lowest such form over the lowest of all, eV": {"r²SCAN": 0.53, "PBEsol": 0.42, "RPBE": 0.43, "optB86b-vdW": 0.43}, "migration barrier from that form, eV": {"r²SCAN": 1.32, "PBEsol": 1.33, "RPBE": 1.24, "optB86b-vdW": 1.23}}}, "rates": {"about": "Each is log₁₀ of a rate in s⁻¹, as ν exp(−E/kT) with that functional's energy. ν is 3 THz, the frequency in a sine-shaped well of the limiting hop's r²SCAN height, length and mass. That leaves out the entropy and the number of equivalent hops, which can add two or more decades, and an error of 0.1 eV is 0.75 decades at 400 °C.", "one interstitial's passages over the highest saddle": {"100 °C": {"r²SCAN": -12.4, "PBEsol": -11.1, "RPBE": -10.1, "optB86b-vdW": -10.0}, "400 °C": {"r²SCAN": -1.3, "PBEsol": -0.6, "RPBE": -0.0, "optB86b-vdW": 0.0}, "800 °C": {"r²SCAN": 3.8, "PBEsol": 4.3, "RPBE": 4.6, "optB86b-vdW": 4.7}}}, "the lowest form, in r²SCAN": {"form": "The guest is on a site of N, 0.22 Å from its centre. An atom of N (2.7 Å from the guest) lies off the sites, 2.15 Å from an atom of Ta.", "guest's nearest atoms' distances, Å": {"Ta": [2.37, 2.37, 2.37, 2.43, 2.43, 2.43], "N": [2.71]}, "guest's Bader charge, e": -1.3, "guest's Bader volume, Å³": 16.4, "guest's moment, μB": 0.0, "relaxation volume, Å³": 19.2, "atoms around the guest (x y z from it, Å)": "Ta 2.01 -0.18 -1.24; Ta -1.17 -1.65 -1.24; Ta -0.85 1.83 -1.24; Ta 1.03 -1.56 1.55; Ta -1.87 -0.11 1.55; Ta 0.84 1.67 1.55; N 0.00 0.00 2.71; N 2.70 -1.57 0.23; N -2.71 -1.55 0.23; N 0.02 3.12 0.23"}, "the highest saddle, in r²SCAN": {"on a hop in which": "the guest moves 3.06 Å", "guest's nearest atoms' distances, Å": {"Ta": [2.26, 2.26, 2.62, 2.62, 2.63, 2.63], "N": [2.78, 2.78]}, "guest's Bader charge, e": -0.92, "guest's Bader volume, Å³": 15.5, "guest's moment, μB": 0.0, "relaxation volume, Å³": 17.3, "atoms around the guest (x y z from it, Å)": "Ta 0.73 -1.26 1.74; Ta -0.73 1.26 -1.73; Ta 2.18 -0.80 -1.22; Ta -0.40 -2.29 -1.22; Ta 0.40 2.29 1.22; Ta -2.18 0.80 1.22; N 1.39 -2.40 0.01; N -1.39 2.40 0.00; N -1.35 -0.72 -2.54; N 1.30 0.80 -2.55; N 1.35 0.73 2.55; N -1.30 -0.80 2.55; Ta 2.16 2.26 -1.24; Ta -3.04 -0.74 -1.24; Ta 3.04 0.74 1.24; Ta -2.16 -2.26 1.24"}, "path": {"about": "Energies here are r²SCAN's with the quicker settings, over form A, which is the lowest with the final ones. These hops can be repeated without end, and each round advances the guest by 2.65 Å along [1 1 0] on average.", "forms": {"A": {"energy, eV": 0.0, "form": "The guest is on a site of N, 0.22 Å from its centre. An atom of N (2.7 Å from the guest) lies off the sites, 2.15 Å from an atom of Ta."}, "B": {"energy, eV": 0.57, "form": "The guest lies off the sites, 2.14 Å from the nearest."}}, "hops": [{"from": "B", "to": "B", "in which": "the guest moves 3.06 Å", "top, eV": 1.83}]}, "notes_on_the_results": {"doubts": ["With the quicker settings r²SCAN also found a structure 0.25 eV under the lowest interstitial, in which the defect has come apart or disordered the host. It isn't counted."]}, "run_times": ["r²SCAN relaxation of the perfect supercell, in our DFT code (108 atoms): 62 s on 16 vCPUs (AMD EPYC).", "r²SCAN single points at the full cutoff, on the fine mesh with a search for lower electronic states, and on the coarse mesh, in our DFT code, 7 runs (108 to 109 atoms): 351 to 1,009 s each on 32 vCPUs (AMD EPYC, Intel Xeon).", "single points in PBEsol, RPBE, optB86b-vdW, in our DFT code, 2 runs (108 to 109 atoms): 112 to 2,481 s each on 8 vCPUs (AMD EPYC, Intel Xeon).", "relaxations of a reference crystal or molecule in each functional, in our DFT code, 8 runs (1 to 9 atoms): 5 to 60 s each on 8 vCPUs (AMD EPYC).", "a search for forms and paths with the learned potential PET-OMat-S 1.0, which only proposes structures, 2 runs (109 atoms): 1,183 to 1,597 s each on 8 vCPUs (Intel Xeon).", "a stretch of the search for the lowest path, which is many r²SCAN relaxations and elastic bands, in our DFT code, 3 runs (109 atoms): 147 to 3,114 s each on 16 vCPUs (AMD EPYC, Intel Xeon)."]}